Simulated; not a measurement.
{"material": "Pmc2₁ ScAlN₂(010) [wurtzite (10-10)] on Fm-3m SrO(100)", "family": "junctions of semiconductors and insulators", "design": {"substrate": "SrO", "film": "ScAlN2", "fit": 1}, "method": "One abrupt interface between two stoichiometric slabs in vacuum, at 0 K, with the film strained to the substrate. Indices are on the axes of each space group's standard setting. Each crystal was relaxed beforehand in r²SCAN+rVV10 in VASP. The learned potential PET-MAD ranked its faces and endings, and with D3 chose the arrangement, and but for magnetic metals and some other magnets set the film's thinning and inner displacements and each slab's far face, which DFT holds as they are. r²SCAN+rVV10 in our DFT code (PAW, 480 eV, dipole correction) relaxed up to 6 Å on each side of the interface, and the same atoms of each slab alone, for up to three pairs of endings. The values are those of the pair with the highest work of separation less the cost of its two cuts, which is the potential's less what the bare slabs gain in DFT. Band edges are those of the unstrained bulk crystals in HSE06, plus any spin–orbit shift from r²SCAN in VASP, lined up by the atoms' potentials in each slab's middle, and followed to the interface along any field there.", "check_against_measurements": {"summary": "The valence offsets were compared with published measurements on 103 pairs, whatever face was measured, and the conduction offsets on 40, many of them derived from measured gaps. They were 0.91 and 0.93 eV off (root mean square). Half of the valence offsets were within 0.38 eV, but 19 missed by over 1 eV, and the worst by 3.9 eV. Sorted afterwards, those with a face that is said to be made neutral by a partly filled plane, or with a warning of a field, did no better than predicting no change, and those with a gap of over 6 eV were about 1.2 eV off. The work and the dipole are unchecked. About a fifth of the library was added after this comparison: most of its magnets, ordered alloys and semimetals, every crystal of over 24 atoms, and those with Pr, Nd or a noble gas.", "properties": {"valence offset": {"bar": "missed, with a mean error in a change of 0.92 eV, against a bar of 0.35 and 1.76 for predicting no change", "least_change_taken_as_resolved": "0.95 eV"}, "conduction offset": {"bar": "missed, with a mean error in a change of 0.70 eV, against a bar of 0.35 and 1.42 for predicting no change", "least_change_taken_as_resolved": "0.95 eV"}}}, "known_limit": "Our DFT code often warns that a k-mesh, which is shifted off Γ, lacks the crystal's symmetry. For 107 bulk crystals with that warning, the HSE06 gaps were within 0.1 eV of VASP's. Its effect on the slabs is untested.", "warnings": ["Under this face, ScAlN₂'s ordered cell has planes with unlike shares of Sc and Al, where a random alloy's are alike. So its bare levels and the values belong to this ordering and ending, and needn't be the alloy's.", "ScAlN₂ is a small ordered cell, which stands for a crystal whose mixed atoms are usually disordered. Its gap and band edges may differ from a random one's by a few tenths of an eV.", "Nothing tests how far the two crystals would react in time, or whether this interface could be grown. Other faces, endings or oxygen contents can give very different values."], "substrate": {"formula": "SrO", "space_group": "Fm-3m", "lattice_lengths_A": [5.149, 5.149, 5.149], "face": "(100)", "cells_in_the_ending": 1, "outer_planes_before_relaxing": "SrO, SrO at 2.6 Å", "on_the_relaxed_bare_face": "each element's outermost atom lies at a depth of 0.0 Å for Sr and 0.1 Å for O", "hse06_gap_eV": 4.77, "r2scan_rvv10_gap_without_spin_orbit_coupling_eV": 3.75, "spin_orbit_coupling_included": true, "bare_ionisation_energy_eV": 4.81, "bare_electron_affinity_eV": 0.04}, "film": {"formula": "ScAlN2", "space_group": "Pmc2_1", "lattice_lengths_A": [3.322, 5.916, 4.934], "face": "(010)", "cells_in_the_ending": 1, "outer_planes_before_relaxing": "ScN, AlN at 1.0 Å, AlN at 2.8 Å", "on_the_relaxed_bare_face": "each element's outermost atom lies at a depth of 0.0 Å for Sc, 0.0 Å for N and 0.9 Å for Al", "note": "The lattice lengths are the unstrained crystal's, and the bare levels the strained film's.", "hse06_gap_eV": 4.21, "r2scan_rvv10_gap_without_spin_orbit_coupling_eV": 3.37, "spin_orbit_coupling_included": false, "bare_ionisation_energy_eV": 4.47, "bare_electron_affinity_eV": 0.26}, "fit": "5 cells of ScAlN₂(010) on 6 of SrO(100), with [201] along [01-3], in 79.5 Å² and 244 atoms; the film is strained by −1.0% and −2.0% in the plane and +1.5% along its normal", "values": {"valence_offset_eV": 2.06, "conduction_offset_eV": 1.49, "work_of_separation_J_per_m2": 1.15, "shortest_distance_across_A": 2.2, "interface_dipole_eV": 1.72, "alignment": "staggered (type II), with the lower conduction edge in SrO and the higher valence edge in ScAlN₂"}, "standard_errors": {}, "definitions": {"valence_offset_eV": "The film's valence edge less the substrate's.", "conduction_offset_eV": "The film's conduction edge less the substrate's.", "work_of_separation_J_per_m2": "The energy to part the interface into two relaxed slabs, with the film still strained.", "shortest_distance_across_A": "The shortest distance between an atom of the substrate and one of the film.", "interface_dipole_eV": "How far joining raises the film's levels against the substrate's, from where a common vacuum level puts them."}, "search": ["the learned potential PET-MAD, with D3's dispersion, relaxed 32 placings, and has a work of separation of 1.30 J/m² for this one", "SrO ends, before relaxing and in one cell of its face, in SrO, SrO at 2.6 Å", "ScAlN₂ ends, before relaxing and in one cell of its face, in ScN, AlN at 1.0 Å, AlN at 2.8 Å", "ScAlN₂'s indices are on its ordered cell's axes, and its (010) is the (10-10) face of its parent wurtzite"], "other_endings": [], "bonding": "shortest distance across 2.20 Å (Sc–O, the film's atom first); contacts within 1.17 times their covalent radii and 0.7 Å of both atoms' shortest: Sc–O 6.3 per nm² at 2.20–2.38 Å, N–Sr 7.5 per nm² at 2.51–3.05 Å, Sc–Sr 1.3 per nm² at 3.03 Å, Al–Sr 1.3 per nm² at 3.11 Å", "structure": {"cell_A": [[3.641, 7.282, 0.0], [-7.282, 7.282, 0.0], [0.0, 0.0, 53.76]], "symbols": "Sr O Sr O Sr O Sr O Sr O Sr O Sr O Sr O Sr O Sr O Sr O Sr O Sr O Sr O Sr O Sr O Sr O Sr O Sr O Sr O Sr O Sr O Sr O Sr O Sr O Sr O Sr O Sr O Sr O Sr O Sr O Sr O Sr O Sr O Sr O Sr O Sr O Sr O Sr O Sr O Sr O Sr O Sc N Al N N Al N Sc Sc N Al N N Al N Sc Sc N Al N N Al N Sc Sc N Al N N Al N Sc Sc N Al N N Al N Sc Sc N Al N N Al N Sc Sc N Al N N Al N Sc Sc N Al N N Al N Sc Sc N Al N N Al N Sc Sc N Al N N Al N Sc Sc N Al N N Al N Sc Sc N Al N N Al N Sc Sc N Al N N Al N Sc Sc N Al N N Al N Sc Sc N Al N N Al N Sc Sc N Al N N Al N Sc Sc N Al N N Al N Sc Sc N Al N N Al N Sc Sc N Al N N Al N Sc Sc N Al N N Al N Sc", "substrate_atoms": 84, "positions_from_the_learned_potential_A": [[-0.0, 10.92, 6.91], [-1.82, 5.46, 6.98], [-1.82, 5.46, 9.46], [-0.0, 10.92, 9.46], [-3.64, 3.64, 12.04], [-1.82, 5.46, 12.04], [-1.82, 5.46, 14.62], [-3.64, 3.64, 14.62], [-3.64, 3.64, 17.19], [-1.82, 5.46, 17.19], [-1.83, 5.44, 19.69], [-0.08, 10.91, 19.75], [-3.42, 4.16, 22.99], [-1.73, 5.43, 21.99], [-3.64, 7.28, 6.91], [-1.82, 9.1, 6.98], [-1.82, 9.1, 9.46], [-3.64, 7.28, 9.46], [-3.64, 7.28, 12.04], [-1.82, 9.1, 12.04], [-1.82, 9.1, 14.62], [-3.64, 7.28, 14.62], [-3.64, 7.28, 17.19], [-1.82, 9.1, 17.19], [-1.78, 9.11, 19.68], [-3.63, 7.28, 19.73], [-3.75, 7.26, 22.14], [-1.96, 8.45, 23.36], [-3.64, 10.92, 6.91], [-1.82, 12.74, 6.98], [-5.46, 5.46, 9.46], [-3.64, 10.92, 9.46], [-3.64, 10.92, 12.04], [-1.82, 12.74, 12.04], [-1.82, 12.74, 14.62], [-3.64, 10.92, 14.62], [-3.64, 10.92, 17.19], [-5.46, 5.46, 17.19], [-1.87, 12.7, 19.82], [-3.56, 10.92, 19.77], [-3.54, 10.57, 22.84], [-5.58, 5.79, 22.83], [3.64, 7.28, 6.91], [-5.46, 9.1, 6.98], [-5.46, 9.1, 9.46], [3.64, 7.28, 9.46], [0.0, 0.0, 12.04], [-5.46, 9.1, 12.04], [-5.46, 9.1, 14.62], [0.0, 0.0, 14.62], [0.0, 0.0, 17.19], [-5.46, 9.1, 17.19], [-5.45, 9.1, 19.7], [3.55, 7.28, 19.84], [-0.07, 0.24, 22.62], [-5.43, 9.04, 22.05], [-0.0, 3.64, 6.91], [1.82, 5.46, 6.98], [1.82, 5.46, 9.46], [-0.0, 3.64, 9.46], [-0.0, 3.64, 12.04], [1.82, 5.46, 12.04], [1.82, 5.46, 14.62], [-0.0, 3.64, 14.62], [-0.0, 3.64, 17.19], [1.82, 5.46, 17.19], [1.88, 5.46, 19.79], [0.02, 3.63, 19.72], [0.12, 3.61, 22.13], [1.89, 5.1, 22.85], [-0.0, 7.28, 6.91], [1.82, 9.1, 6.98], [-1.82, 1.82, 9.46], [-0.0, 7.28, 9.46], [-0.0, 7.28, 12.04], [1.82, 9.1, 12.04], [1.82, 9.1, 14.62], [-0.0, 7.28, 14.62], [-0.0, 7.28, 17.19], [-1.82, 1.82, 17.19], [1.76, 9.13, 19.8], [0.07, 7.32, 19.84], [-0.09, 6.94, 22.68], [-1.78, 2.3, 22.95], [-1.48, 10.94, 46.85], [-2.74, 13.47, 46.83], [-4.02, 12.38, 45.94], [-3.16, 10.66, 45.79], [-4.24, 12.84, 44.12], [2.2, 7.23, 44.0], [-1.61, 11.21, 43.05], [-2.58, 13.15, 43.0], [-1.49, 10.96, 40.93], [-2.7, 13.4, 40.88], [-3.99, 12.33, 39.92], [-3.15, 10.65, 39.8], [-4.24, 12.83, 38.14], [2.2, 7.23, 38.02], [-1.61, 11.21, 37.06], [-2.58, 13.14, 37.01], [-1.49, 10.96, 34.93], [-2.7, 13.4, 34.88], [-3.99, 12.33, 33.92], [-3.15, 10.65, 33.79], [-4.24, 12.83, 32.14], [2.2, 7.23, 32.02], [-1.61, 11.21, 31.06], [-2.58, 13.14, 31.01], [-1.46, 10.96, 28.95], [-2.69, 13.45, 28.88], [-3.98, 12.39, 27.92], [-3.14, 10.72, 27.88], [-4.17, 12.82, 26.1], [2.21, 7.22, 26.01], [-1.54, 11.16, 25.13], [-2.38, 13.08, 24.99], [-0.02, 0.75, 46.85], [-1.29, 3.28, 46.83], [1.08, 9.47, 45.94], [1.94, 7.75, 45.79], [0.85, 9.92, 44.12], [-3.63, 4.32, 44.0], [-0.15, 1.02, 43.05], [-1.12, 2.95, 43.0], [-0.03, 0.76, 40.93], [-1.25, 3.21, 40.88], [1.11, 9.41, 39.92], [1.95, 7.73, 39.8], [0.85, 9.92, 38.14], [-3.63, 4.32, 38.02], [-0.16, 1.02, 37.06], [-1.12, 2.95, 37.01], [-0.03, 0.76, 34.93], [-1.25, 3.21, 34.88], [1.11, 9.41, 33.92], [1.95, 7.73, 33.79], [0.85, 9.92, 32.14], [-3.63, 4.32, 32.02], [-0.16, 1.02, 31.06], [-1.12, 2.95, 31.01], [-0.0, 0.81, 28.92], [-1.21, 3.19, 28.87], [1.14, 9.39, 27.93], [1.98, 7.71, 27.81], [0.87, 9.94, 26.17], [-3.57, 4.37, 26.1], [-0.08, 0.94, 25.08], [-1.14, 2.69, 24.99], [-2.2, 5.12, 46.85], [-3.47, 7.65, 46.83], [-4.74, 6.56, 45.94], [-3.89, 4.84, 45.79], [-4.97, 7.01, 44.12], [-5.81, 8.69, 44.0], [-2.34, 5.39, 43.05], [-3.3, 7.32, 43.0], [-2.21, 5.13, 40.93], [-3.43, 7.57, 40.88], [-4.72, 6.5, 39.92], [-3.88, 4.82, 39.8], [-4.97, 7.01, 38.14], [-5.81, 8.68, 38.02], [-2.34, 5.39, 37.06], [-3.31, 7.32, 37.01], [-2.21, 5.13, 34.93], [-3.43, 7.57, 34.88], [-4.72, 6.5, 33.92], [-3.88, 4.82, 33.79], [-4.97, 7.01, 32.14], [-5.81, 8.68, 32.02], [-2.34, 5.39, 31.06], [-3.31, 7.32, 31.01], [-2.18, 5.11, 28.95], [-3.43, 7.59, 28.92], [-4.7, 6.54, 27.93], [-3.86, 4.85, 27.86], [-4.89, 7.04, 26.12], [-5.76, 8.73, 25.97], [-2.44, 5.5, 25.06], [-3.17, 7.47, 25.1], [-4.39, 9.48, 46.85], [1.63, 4.74, 46.83], [0.35, 3.64, 45.94], [-6.07, 9.21, 45.79], [0.13, 4.1, 44.12], [-0.71, 5.78, 44.0], [-4.52, 9.76, 43.05], [1.79, 4.41, 43.0], [-4.4, 9.5, 40.93], [1.66, 4.66, 40.88], [0.38, 3.59, 39.92], [-6.06, 9.19, 39.8], [0.13, 4.09, 38.14], [-0.72, 5.77, 38.02], [-4.53, 9.76, 37.06], [1.79, 4.4, 37.01], [-4.4, 9.5, 34.93], [1.66, 4.66, 34.88], [0.38, 3.59, 33.92], [-6.06, 9.19, 33.79], [0.13, 4.09, 32.14], [-0.72, 5.77, 32.02], [-4.53, 9.76, 31.06], [1.79, 4.4, 31.01], [-4.4, 9.54, 28.93], [1.66, 4.67, 28.86], [0.39, 3.61, 27.84], [-6.04, 9.22, 27.76], [0.08, 4.08, 26.01], [-0.76, 5.78, 25.97], [-4.5, 9.89, 25.08], [1.77, 4.55, 24.97], [0.71, 6.57, 46.85], [-0.56, 9.1, 46.83], [-1.83, 8.01, 45.94], [-0.97, 6.29, 45.79], [-2.06, 8.47, 44.12], [-2.9, 10.14, 44.0], [0.57, 6.85, 43.05], [-0.39, 8.78, 43.0], [0.7, 6.59, 40.93], [-0.52, 9.03, 40.88], [-1.81, 7.96, 39.92], [-0.97, 6.28, 39.8], [-2.06, 8.46, 38.14], [-2.9, 10.14, 38.02], [0.57, 6.85, 37.06], [-0.39, 8.77, 37.01], [0.7, 6.59, 34.93], [-0.52, 9.03, 34.88], [-1.81, 7.96, 33.92], [-0.97, 6.28, 33.79], [-2.06, 8.46, 32.14], [-2.9, 10.14, 32.02], [0.57, 6.85, 31.06], [-0.39, 8.77, 31.01], [0.71, 6.59, 28.93], [-0.48, 9.02, 28.91], [-1.78, 7.93, 28.02], [-0.96, 6.25, 27.81], [-2.08, 8.55, 26.33], [-2.93, 10.25, 26.11], [0.52, 6.95, 25.14], [-0.55, 8.88, 25.11]], "relaxed_positions_A": [[-0.0, 10.92, 6.91], [-1.82, 5.46, 6.98], [-1.82, 5.46, 9.46], [-0.0, 10.92, 9.46], [-3.64, 3.64, 12.04], [-1.82, 5.46, 12.04], [-1.82, 5.46, 14.62], [-3.64, 3.64, 14.62], [-3.64, 3.64, 17.19], [-1.82, 5.46, 17.19], [-1.83, 5.44, 19.68], [-0.08, 10.91, 19.72], [-3.44, 4.15, 22.99], [-1.74, 5.44, 21.98], [-3.64, 7.28, 6.91], [-1.82, 9.1, 6.98], [-1.82, 9.1, 9.46], [-3.64, 7.28, 9.46], [-3.64, 7.28, 12.04], [-1.82, 9.1, 12.04], [-1.82, 9.1, 14.62], [-3.64, 7.28, 14.62], [-3.64, 7.28, 17.19], [-1.82, 9.1, 17.19], [-1.78, 9.11, 19.71], [-3.63, 7.28, 19.72], [-3.75, 7.27, 22.13], [-1.94, 8.47, 23.33], [-3.64, 10.92, 6.91], [-1.82, 12.74, 6.98], [-5.46, 5.46, 9.46], [-3.64, 10.92, 9.46], [-3.64, 10.92, 12.04], [-1.82, 12.74, 12.04], [-1.82, 12.74, 14.62], [-3.64, 10.92, 14.62], [-3.64, 10.92, 17.19], [-5.46, 5.46, 17.19], [-1.88, 12.71, 19.83], [-3.56, 10.91, 19.74], [-3.51, 10.57, 22.86], [-5.58, 5.79, 22.82], [3.64, 7.28, 6.91], [-5.46, 9.1, 6.98], [-5.46, 9.1, 9.46], [3.64, 7.28, 9.46], [0.0, 0.0, 12.04], [-5.46, 9.1, 12.04], [-5.46, 9.1, 14.62], [0.0, 0.0, 14.62], [0.0, 0.0, 17.19], [-5.46, 9.1, 17.19], [-5.46, 9.1, 19.69], [3.55, 7.28, 19.8], [-0.08, 0.23, 22.63], [-5.44, 9.04, 22.03], [-0.0, 3.64, 6.91], [1.82, 5.46, 6.98], [1.82, 5.46, 9.46], [-0.0, 3.64, 9.46], [0.0, 3.64, 12.04], [1.82, 5.46, 12.04], [1.82, 5.46, 14.62], [0.0, 3.64, 14.62], [0.0, 3.64, 17.19], [1.82, 5.46, 17.19], [1.88, 5.46, 19.81], [0.02, 3.63, 19.71], [0.12, 3.6, 22.14], [1.9, 5.11, 22.83], [-0.0, 7.28, 6.91], [1.82, 9.1, 6.98], [-1.82, 1.82, 9.46], [-0.0, 7.28, 9.46], [0.0, 7.28, 12.04], [1.82, 9.1, 12.04], [1.82, 9.1, 14.62], [0.0, 7.28, 14.62], [0.0, 7.28, 17.19], [-1.82, 1.82, 17.19], [1.76, 9.13, 19.81], [0.07, 7.32, 19.81], [-0.08, 6.95, 22.67], [-1.8, 2.3, 22.93], [-1.47, 10.95, 46.85], [-2.73, 13.48, 46.83], [-4.01, 12.39, 45.95], [-3.15, 10.67, 45.79], [-4.23, 12.85, 44.13], [2.21, 7.24, 44.0], [-1.6, 11.22, 43.06], [-2.57, 13.15, 43.01], [-1.48, 10.97, 40.94], [-2.7, 13.41, 40.88], [-3.98, 12.33, 39.92], [-3.14, 10.66, 39.8], [-4.24, 12.84, 38.15], [2.21, 7.24, 38.03], [-1.6, 11.22, 37.07], [-2.57, 13.15, 37.01], [-1.48, 10.97, 34.93], [-2.7, 13.41, 34.88], [-3.98, 12.33, 33.92], [-3.14, 10.66, 33.8], [-4.24, 12.84, 32.15], [2.21, 7.24, 32.02], [-1.6, 11.22, 31.06], [-2.57, 13.15, 31.01], [-1.46, 10.97, 28.95], [-2.69, 13.45, 28.88], [-3.98, 12.38, 27.92], [-3.14, 10.71, 27.86], [-4.17, 12.83, 26.09], [2.21, 7.22, 26.01], [-1.54, 11.15, 25.12], [-2.38, 13.08, 25.0], [-0.01, 0.75, 46.85], [-1.28, 3.29, 46.83], [1.09, 9.48, 45.95], [1.95, 7.76, 45.79], [0.86, 9.93, 44.13], [-3.62, 4.33, 44.0], [-0.15, 1.03, 43.06], [-1.11, 2.96, 43.01], [-0.02, 0.77, 40.94], [-1.24, 3.21, 40.88], [1.11, 9.42, 39.92], [1.95, 7.74, 39.8], [0.86, 9.93, 38.15], [-3.62, 4.32, 38.03], [-0.15, 1.03, 37.07], [-1.11, 2.96, 37.01], [-0.02, 0.77, 34.93], [-1.24, 3.21, 34.88], [1.11, 9.42, 33.92], [1.95, 7.74, 33.8], [0.86, 9.93, 32.15], [-3.62, 4.32, 32.02], [-0.15, 1.03, 31.06], [-1.11, 2.96, 31.01], [-0.0, 0.8, 28.92], [-1.22, 3.2, 28.87], [1.14, 9.39, 27.93], [1.98, 7.72, 27.8], [0.88, 9.92, 26.16], [-3.57, 4.36, 26.1], [-0.09, 0.96, 25.07], [-1.14, 2.71, 24.99], [-2.2, 5.12, 46.85], [-3.46, 7.66, 46.83], [-4.74, 6.56, 45.95], [-3.88, 4.85, 45.79], [-4.96, 7.02, 44.13], [-5.8, 8.7, 44.0], [-2.33, 5.4, 43.06], [-3.3, 7.33, 43.01], [-2.21, 5.14, 40.94], [-3.42, 7.58, 40.88], [-4.71, 6.51, 39.92], [-3.87, 4.83, 39.8], [-4.96, 7.01, 38.15], [-5.8, 8.69, 38.03], [-2.33, 5.4, 37.07], [-3.3, 7.33, 37.01], [-2.21, 5.14, 34.93], [-3.42, 7.58, 34.88], [-4.71, 6.51, 33.92], [-3.87, 4.83, 33.8], [-4.96, 7.01, 32.15], [-5.8, 8.69, 32.02], [-2.33, 5.4, 31.06], [-3.3, 7.33, 31.01], [-2.18, 5.11, 28.95], [-3.43, 7.6, 28.91], [-4.69, 6.54, 27.93], [-3.86, 4.85, 27.85], [-4.89, 7.04, 26.12], [-5.76, 8.74, 25.96], [-2.43, 5.48, 25.06], [-3.17, 7.45, 25.1], [-4.38, 9.49, 46.85], [1.63, 4.74, 46.83], [0.36, 3.65, 45.95], [-6.06, 9.21, 45.79], [0.13, 4.11, 44.13], [-0.7, 5.78, 44.0], [-4.52, 9.77, 43.06], [1.8, 4.42, 43.01], [-4.39, 9.51, 40.94], [1.67, 4.67, 40.88], [0.39, 3.6, 39.92], [-6.06, 9.2, 39.8], [0.13, 4.1, 38.15], [-0.71, 5.78, 38.03], [-4.52, 9.77, 37.07], [1.8, 4.41, 37.01], [-4.39, 9.51, 34.93], [1.67, 4.67, 34.88], [0.39, 3.6, 33.92], [-6.06, 9.2, 33.8], [0.13, 4.1, 32.15], [-0.71, 5.78, 32.02], [-4.52, 9.77, 31.06], [1.8, 4.41, 31.01], [-4.4, 9.54, 28.93], [1.66, 4.67, 28.86], [0.39, 3.61, 27.85], [-6.04, 9.21, 27.76], [0.09, 4.07, 26.02], [-0.75, 5.78, 25.98], [-4.49, 9.89, 25.07], [1.77, 4.56, 24.97], [0.72, 6.58, 46.85], [-0.55, 9.11, 46.83], [-1.82, 8.02, 45.95], [-0.96, 6.3, 45.79], [-2.05, 8.48, 44.13], [-2.89, 10.15, 44.0], [0.58, 6.85, 43.06], [-0.38, 8.79, 43.01], [0.71, 6.6, 40.94], [-0.51, 9.04, 40.88], [-1.8, 7.97, 39.92], [-0.96, 6.29, 39.8], [-2.05, 8.47, 38.15], [-2.89, 10.15, 38.03], [0.58, 6.85, 37.07], [-0.39, 8.78, 37.01], [0.71, 6.6, 34.93], [-0.51, 9.04, 34.88], [-1.8, 7.97, 33.92], [-0.96, 6.29, 33.8], [-2.05, 8.47, 32.15], [-2.89, 10.15, 32.02], [0.58, 6.85, 31.06], [-0.39, 8.78, 31.01], [0.72, 6.59, 28.93], [-0.48, 9.03, 28.91], [-1.78, 7.94, 28.02], [-0.95, 6.25, 27.81], [-2.07, 8.53, 26.32], [-2.92, 10.23, 26.09], [0.52, 6.94, 25.12], [-0.54, 8.86, 25.1]], "largest_force_eV_per_A": 0.009}, "run_times": ["structure search with the learned potential PET-MAD and D3 (244 atoms): 477 s on 16 vCPUs (AMD EPYC).", "r²SCAN+rVV10 potentials and edges of a bulk crystal in our DFT code, 2 runs (2 to 8 atoms): 4 to 6 s each on 16 vCPUs (AMD EPYC, Intel Xeon).", "HSE06 band edges of a bulk crystal in our DFT code, 2 runs (2 to 8 atoms): 5 to 6 s each on 16 vCPUs (AMD EPYC, Intel Xeon).", "r²SCAN+rVV10 relaxation of a slab in our DFT code, 3 runs (84 to 244 atoms): 62 to 2,351 s each on 16 vCPUs (AMD EPYC, Intel Xeon).", "r²SCAN+rVV10 single point of a slab in our DFT code, 3 runs (84 to 244 atoms): 20 to 1,154 s each on 16 vCPUs (AMD EPYC, Intel Xeon)."]}